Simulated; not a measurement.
{"property": "local vibrational modes of a defect", "host": "wurtzite ZnO", "formula": "ZnO", "defect": "Ag on a site of Zn paired with S on a site of O", "symbol": "Ag_Zn–S_O", "charge": "0", "space_group_of_the_host": "P6_3mc", "series": ["Local modes of S on a site of O paired with another defect, in wurtzite ZnO", "Local modes of Ag_Zn–S_O in wurtzite ZnO, by charge", "Local modes of Ag_Zn–S_O(0) across hosts"], "method": "Every value is calculated by DFT, and not measured, in the plane-wave PAW program VASP 6.6.1, and is in the meta-GGA r²SCAN unless it's under another method's name. The cell has 72 sites, on the lattice of r²SCAN in our DFT code, with one mean-value k-point, a cutoff of 500 eV and the PAW files Ag_sv_GW, O_GW_new, S_GW and Zn_GW. Each run began with a rough one in PBEsol. The form and spin that it starts from were the lowest at this charge in HSE06, in a search of many sites, shapes and spins in our DFT code, on an earlier build, in which this charge is stable for some Fermi levels. That leaves out states whose carrier spreads into the host's bands. Such a search misses a lower form in about 4% of cases. r²SCAN relaxed that start, and moved the light atom (S#1) by ±0.02 Å along three axes. The other force constants began as the perfect supercell's in r²SCAN, with guessed springs for new bonds. Those that a local mode needs were then calculated, by further moves along it, until at least 95% of it lay along calculated moves. That analysis is by our own code. To compare methods, the screened hybrid HSE06 and the GGAs PBEsol and RPBE were each set to relax the defect in that cell, and to move it there along the highest of those modes, up to three (only the highest of a degenerate set), allowing for a small change in their shape. All keep that one lattice. Each method's own would change its values. There is no dispersion term, spin–orbit coupling, temperature or zero-point expansion of the lattice.", "lab_check": "For modes of heavier atoms, r²SCAN passed a check against 45 measured lines in semiconductors, with none in an oxide. It found no mode for one. Its harmonic values of the rest were 2.0% off on average and 9% at worst, and its changes between defects in one host were 8% off, with the right sign in 269 of the 270 that were over 3%. HSE06 was about 2% off, and PBEsol and RPBE 3 to 4% too low. Over both H and heavier atoms, 45 isotope shifts were 4.6% off. Most of the measured lines were read in abstracts, reviews and tables, and no mode in a gap of the host's bands was among them.", "known_error": "In 95 defects in oxides, nitrides and other crystals with wide gaps, a cell of about twice this size changed local modes by 0.5% on average and 2.6% at most, but for one that relaxed otherwise. A 2×2×2 k-mesh changed those of about 120 defects by 0.2% on average and 3% at most. Harder PAW files at 950 eV changed 115 defects' modes by 0.5% on average and 7% at most. Moving every atom changed three defects' by at most 0.2%. A mode near a band's edge can count as local in one cell and not in another, and one can be missed if it's weakly localised, above all in a gap, or if it lies mostly on a displaced neighbour. Under 1,000 cm⁻¹ HSE06's values, which come from its forces, are now and then rough. ", "definitions": "A local mode here lies outside the perfect crystal's phonon bands (over 1% above their top, or in a gap and 2.5% clear of them), and has at least 30% of its kinetic energy on the light atoms and their neighbours. The defect's other atoms may have modes of their own, which are given apart, and only where they were calculated and lie over 2% above the bands. The point group is that of the atoms within about 3 Å of the defect, to 0.05 Å. Modes that it makes degenerate are given as one, at their mean, since the cell's shape and its k-points can split them, and can lower the point group too. Wavenumbers are harmonic unless they're called anharmonic, and are for each element's commonest isotope. Whether a mode shows in infrared absorption or Raman scattering isn't calculated. A light atom's force constants and own wavenumbers are with every other atom held, along its three principal axes, and aren't lines of a spectrum. Its quartiles are those of the wavenumbers among which its kinetic energy along that axis is shared once all atoms move. Inside the host's bands these are rough, since they rest mostly on the perfect crystal's force constants, and are no sharp lines. A small v is a vacancy.", "structure_in_r²SCAN": {"shape": "One Ag lies 0.51 Å from a 4-fold site of Zn, with 4 O at 2.20 to 2.69 Å and 1 S at 2.34 Å. One S lies on a 4-fold site of O, with 3 Zn at 2.26 Å and 1 Ag at 2.34 Å. Those two atoms are 2.34 Å apart.", "point_group": "within 0.15 Å of C3v", "atoms_Å": {"S#1": "0.000 0.000 0.000", "Zn#2": "-0.008 2.101 0.825", "Zn#3": "-1.826 -1.048 0.815", "Zn#4": "1.806 -1.072 0.828", "Ag#5": "0.016 0.036 -2.336"}, "largest_force_left_eV/Å": 0.009}, "electrons_in_r²SCAN": {"net_spin_μB": 1, "moments_in_the_atoms'_spheres_μB": {"S#1": 0.2, "Ag#5": 0.3}, "least_gap_within_one_spin_at_the_k_point_eV": 0.51, "energies_of_other_net_spins_above_it_unrelaxed_eV": {"3 μB": 2.18}}, "top_of_the_host's_phonon_bands_in_r²SCAN": "584 cm⁻¹, from the force constants of a perfect cell of 140 sites. Those lack the long-range field of the longest longitudinal optical waves, which may lie higher, or in a gap. Without that field a gap among the optical bands can also close, and a mode in it then isn't listed.", "local_modes": [{"r²SCAN_wavenumber_cm⁻¹": 350, "degeneracy": 1, "lies": "in the gap between the host's phonon bands, from 269 to 379 cm⁻¹", "motion": "It mainly stretches Ag#5–S#1.", "shares_of_its_kinetic_energy": {"S#1": 0.77, "Ag#5": 0.1, "Zn#3": 0.04, "Zn#4": 0.03}, "moves_for_a_longest_of_1": {"S#1": "-0.05 -0.13 0.99", "Zn#2": "0.00 -0.06 -0.06", "Zn#3": "0.11 0.07 -0.08", "Zn#4": "-0.09 0.06 -0.08", "Ag#5": "0.00 0.01 -0.19"}, "changes_of_bonds_with_those_moves": {"S#1–Zn#3": -0.61, "S#1–Zn#2": -0.32, "S#1–Zn#4": -0.51, "S#1–Ag#5": 1.18}, "direction_of_S#1's_move": "8° from the c axis", "isotopes_in_r²SCAN": [{"change": "³⁴S in place of ³²S at S#1", "wavenumber_cm⁻¹": 342, "shift_cm⁻¹": -8.1}], "by_method_cm⁻¹": {"r²SCAN": 350, "HSE06": 361, "PBEsol": 347, "RPBE": 332}, "methods'_range_as_%_of_their_mean": 8.2}, {"r²SCAN_wavenumber_cm⁻¹": 342, "degeneracy": 1, "lies": "in the gap between the host's phonon bands, from 269 to 379 cm⁻¹", "shares_of_its_kinetic_energy": {"S#1": 0.74, "Zn#2": 0.11, "Zn#4": 0.1}, "moves_for_a_longest_of_1": {"S#1": "0.55 -0.83 -0.09", "Zn#2": "-0.02 0.26 0.08", "Zn#4": "-0.21 0.14 -0.08"}, "changes_of_bonds_with_those_moves": {"S#1–Zn#3": 0.12, "S#1–Zn#2": 1.08, "S#1–Zn#4": -1.07}, "direction_of_S#1's_move": "85° from the c axis", "isotopes_in_r²SCAN": [{"change": "³⁴S in place of ³²S at S#1", "wavenumber_cm⁻¹": 335, "shift_cm⁻¹": -7.5}], "by_method_cm⁻¹": {"r²SCAN": 342, "HSE06": 346, "PBEsol": 339, "RPBE": 356}, "methods'_range_as_%_of_their_mean": 4.8}, {"r²SCAN_wavenumber_cm⁻¹": 341, "degeneracy": 1, "lies": "in the gap between the host's phonon bands, from 269 to 379 cm⁻¹", "shares_of_its_kinetic_energy": {"S#1": 0.73, "Zn#3": 0.13, "Zn#2": 0.05, "Zn#4": 0.04}, "moves_for_a_longest_of_1": {"S#1": "0.83 0.54 0.12", "Zn#2": "-0.03 -0.17 -0.06", "Zn#3": "-0.25 -0.14 0.08", "Zn#4": "-0.14 0.04 -0.05"}, "changes_of_bonds_with_those_moves": {"S#1–Zn#3": 1.18, "S#1–Zn#2": -0.72, "S#1–Zn#4": -0.61, "S#1–Ag#5": 0.13}, "direction_of_S#1's_move": "83° from the c axis", "isotopes_in_r²SCAN": [{"change": "³⁴S in place of ³²S at S#1", "wavenumber_cm⁻¹": 333, "shift_cm⁻¹": -7.5}], "by_method_cm⁻¹": {"r²SCAN": 341, "HSE06": 344, "PBEsol": 337, "RPBE": 353}, "methods'_range_as_%_of_their_mean": 4.6}], "light_atoms_in_r²SCAN": [{"atom": "S#1", "neighbours_Å": {"Zn#3": 2.257, "Zn#2": 2.257, "Zn#4": 2.258, "Ag#5": 2.337}, "principal_axes": [{"axis": "-0.04 -0.12 0.99", "force_constant_eV/Å²": 12.7, "own_wavenumber_cm⁻¹": 328, "quartiles_cm⁻¹": [350, 350, 350]}, {"axis": "-0.65 0.76 0.07", "force_constant_eV/Å²": 11.8, "own_wavenumber_cm⁻¹": 317, "quartiles_cm⁻¹": [340, 340, 340]}, {"axis": "0.76 0.64 0.11", "force_constant_eV/Å²": 11.7, "own_wavenumber_cm⁻¹": 316, "quartiles_cm⁻¹": [340, 340, 340]}]}], "bonds_by_method_Å": {"mean from S#1 to Zn#3, Zn#2 and Zn#4": {"r²SCAN": 2.257, "HSE06": 2.265, "PBEsol": 2.252, "RPBE": 2.244}}, "host_crystal": {"primitive_cell_Å": ["3.2354 0.0000 0.0000", "-1.6177 2.8020 0.0000", "0.0000 0.0000 5.2115"], "supercell_matrices": {"72 sites": [[-1, -3, -1], [1, 3, -1], [3, 0, -1]]}}, "run_times": ["r²SCAN relaxation, force constants and local modes, in VASP, in the small cell (72 atoms): 10,006 s on 16 vCPUs (AMD EPYC).", "HSE06 relaxation and displacements, in VASP, in the small cell (72 atoms): 9,549 s on 32 vCPUs (AMD EPYC).", "PBEsol relaxation and displacements, in VASP, in the small cell (72 atoms): 1,401 s on 16 vCPUs (Intel Xeon).", "RPBE relaxation and displacements, in VASP, in the small cell (72 atoms): 3,595 s on 16 vCPUs (Intel Xeon).", "r²SCAN single point at another spin, in VASP, in the small cell (72 atoms): 274 s on 16 vCPUs (AMD EPYC)."]}